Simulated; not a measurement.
{"title": "Diffusion of Ar through θ-TaN, as an interstitial", "series": ["Ar in conducting nitrides, between the sites", "Light impurities in θ-TaN, between the sites"], "method": "Plane-wave PAW DFT in VASP 6.6.1, in a neutral periodic cell of the ideal crystal, of fixed size, with no spin–orbit coupling. The supercells have no spin, though PBEsol tested the guest's main structures for a moment. The learned potentials PET-OMat-S 1.0 and PET-MAD-S 1.6 proposed structures and shaped the optimiser's steps, and give none of the values. r²SCAN relaxed them with quicker settings: a coarse 2×2×2 k-mesh, a smearing of 0.2 eV, a cutoff of 400 eV, and softer PAW datasets, some with fewer semicore shells. Those also gave the guest's force constants, by central differences with the host held still. Its final energies are single points at 500 eV, with the recommended or harder datasets, on a 5×5×5 mesh in the coarse mesh's density (Harris's energy), extrapolated from a smearing of 0.1 eV to none. For those each structure was given any symmetry that it had within 0.1 Å, and stretched to those datasets' lattice, which was relaxed at 800 eV. r²SCAN+rVV10, PBEsol and RPBE gave single points at those structures on the coarse mesh, stretched to each one's own lattice (for r²SCAN+rVV10 only to first order, by the pressure), and take r²SCAN's correction for the mesh and its force constants. Each relaxed its own gases and elements.", "search": "Between them the potentials found 38 forms and tried 199 paths. r²SCAN's runs on those that could matter numbered 75 for single points, 5 for relaxations and 6 for searches for saddles. Each new saddle that converged was followed down to its ends. Twenty random cases were searched again, harder and from another seed but with the same potentials. They gave no path that was over 0.02 eV (1%) lower. The guest may push out a host atom that stays near, but the crystal has no other defect. In a real film, grain boundaries are often much faster than the lattice.", "definitions": "A migration barrier is the highest saddle of the lowest path found on which the guest can travel without end in those directions, over its lowest form. Directions are on the conventional cell's three axes. The diffusivity is a lone interstitial's, from harmonic transition-state theory for each hop found, summed over the crystal's network of them. It counts only the guest's own vibrations, and leaves out the host's, tunnelling, recrossing, expansion, melting and changes of phase. The theory fails where a barrier is under a few kT, and an error of 0.1 eV is 0.75 decades at 400 °C. The activation energy and D₀ are those of the tangent to ln D against 1/kT. The permeability is the interstitials' steady flux times a film's thickness, with 1 bar of each named gas on one side and no guest on the other. It assumes a dilute solution, surfaces in equilibrium with the gases, and that no compound of the guest forms, so under a reactive gas it's only a coefficient, to be scaled down to the guest's real activity. A relaxation volume is the defect's swelling of the crystal at a fixed shape: the rise in the cell's pressure times its volume, over the bulk modulus for an even scaling of the perfect crystal. A free crystal's can differ much where the crystal is anisotropic or its atoms shift under pressure, and a small one even in sign. The strain energy is roughly what the even swelling would release, and hasn't been taken off.", "known_errors": "We found no sound measurement for this sort of guest and host, so these values are unchecked. In tests, a still finer mesh moved barriers by up to 0.04 eV (3%) in eight cases, harder datasets at 600 eV by up to 0.01 eV (1%) in six, and a self-consistent density by as much in five. The fine mesh's own correction can be 0.2 eV (about 10%), so the path that the coarse one chose may not be quite the lowest. The cell's size wasn't tested. Relaxation volumes come from the coarse mesh, and were up to 12% off for five interstitials, and probably about 20% for copper's vacancy, though one doubtful test gave 50%. A hop that seemed to lie well under the highest had only one single point, which can miss its top.", "doubts": ["Some of these results are doubtful; see the notes after them."], "host": {"name": "θ-TaN", "structure": "WC type", "space_group": "P-6m2 (187)", "r²SCAN lattice constants, Å": [2.94, 2.94, 2.888], "r²SCAN bulk modulus, under a uniform stretch with no relaxation, GPa": 361, "supercell": "128 sites, about 12 Å or more from their images", "formation energy, eV per atom": {"r²SCAN": -1.31, "r²SCAN+rVV10": -1.39, "PBEsol": -1.33, "RPBE": -0.95}, "r²SCAN mean Bader charges, e": {"Ta": 1.62, "N": -1.62}}, "traps": "In r²SCAN, the N vacancy binds this guest by 7.74 eV. In r²SCAN, the Ta vacancy binds this guest by 10.19 eV. With vacancies in equilibrium, r²SCAN has at most about 10^-49 of the guests as interstitials at 400 °C. So a measured diffusivity would be that much lower, unless the guest moves faster with vacancies, which wasn't calculated. Such traps lower the effective diffusivity, but not the steady permeation by interstitials.", "values": {"migration barrier along [0 0 1], eV": {"static": {"r²SCAN": 2.72, "r²SCAN+rVV10": 2.68, "PBEsol": 2.17, "RPBE": 2.37}, "with zero-point energies": {"r²SCAN": 2.71, "r²SCAN+rVV10": 2.67, "PBEsol": 2.16, "RPBE": 2.36}}, "migration barrier in all three dimensions, eV": {"static": {"r²SCAN": 3.26, "r²SCAN+rVV10": 3.23, "PBEsol": 2.75, "RPBE": 2.78}, "with zero-point energies": {"r²SCAN": 3.24, "r²SCAN+rVV10": 3.22, "PBEsol": 2.74, "RPBE": 2.77}}, "agreement": "r²SCAN, r²SCAN+rVV10, PBEsol and RPBE put the lowest static barrier from 2.17 to 2.72 eV, a spread of 20% of r²SCAN's value.", "diffusivity in the fastest direction": {"direction, in r²SCAN at 400 °C": "along [0 0 1]", "log₁₀ D, with D in m²/s": {"100 °C": {"r²SCAN": -43.8, "r²SCAN+rVV10": -43.2, "PBEsol": -36.4, "RPBE": -39.1}, "400 °C": {"r²SCAN": -27.4, "r²SCAN+rVV10": -27.1, "PBEsol": -23.3, "RPBE": -24.8}, "800 °C": {"r²SCAN": -19.8, "r²SCAN+rVV10": -19.6, "PBEsol": -17.2, "RPBE": -18.2}}, "activation energy at 400 °C, eV": {"r²SCAN": 2.72, "r²SCAN+rVV10": 2.68, "PBEsol": 2.17, "RPBE": 2.37}, "log₁₀ D₀ at 400 °C, with D₀ in m²/s": {"r²SCAN": -7.0, "r²SCAN+rVV10": -7.0, "PBEsol": -7.0, "RPBE": -7.0}}, "diffusivity in the slowest direction": {"direction, in r²SCAN at 400 °C": "within the (0 0 1) plane", "log₁₀ D, with D in m²/s": {"100 °C": {"r²SCAN": -50.8, "r²SCAN+rVV10": -50.5, "PBEsol": -43.9, "RPBE": -44.4}, "400 °C": {"r²SCAN": -31.2, "r²SCAN+rVV10": -31.0, "PBEsol": -27.4, "RPBE": -27.6}, "800 °C": {"r²SCAN": -22.1, "r²SCAN+rVV10": -22.0, "PBEsol": -19.7, "RPBE": -19.9}}, "activation energy at 400 °C, eV": {"r²SCAN": 3.26, "r²SCAN+rVV10": 3.23, "PBEsol": 2.75, "RPBE": 2.78}, "log₁₀ D₀ at 400 °C, with D₀ in m²/s": {"r²SCAN": -6.8, "r²SCAN+rVV10": -6.8, "PBEsol": -6.8, "RPBE": -6.8}}, "log₁₀ of the permeability in the fastest direction, in atoms m⁻¹ s⁻¹": {"under Ar": {"100 °C": {"r²SCAN": -252.9, "r²SCAN+rVV10": -251.1, "PBEsol": -237.2, "RPBE": -245.6}, "400 °C": {"r²SCAN": -133.5, "r²SCAN+rVV10": -132.5, "PBEsol": -124.8, "RPBE": -129.4}, "800 °C": {"r²SCAN": -78.1, "r²SCAN+rVV10": -77.5, "PBEsol": -72.7, "RPBE": -75.6}}}}, "the lowest form, in r²SCAN": {"form": "The guest is on a site of N, 0.23 Å from its centre. An atom of N (2.2 Å from the guest) lies off the sites, or shares one.", "guest's nearest atoms' distances, Å": {"Ta": [2.22, 2.35, 2.36, 2.36, 2.62, 2.62], "N": [2.24, 2.78, 2.8, 2.8]}, "guest's Bader charge, e": -0.44, "guest's Bader volume, Å³": 12.0, "quanta of the guest's vibrations, meV": [39, 48, 58], "relaxation volume, Å³": 21.5, "strain energy of the fixed cell, eV": 0.38, "atoms around the guest (x y z from it, Å)": "Ta 0.00 -1.69 1.43; N 0.00 1.75 -1.40; Ta 0.00 -1.63 -1.69; Ta -1.57 1.10 1.38; Ta 1.57 1.10 1.38; Ta -1.70 1.05 -1.69; Ta 1.70 1.05 -1.69; N 0.00 0.17 2.78; N -1.46 -2.39 -0.14; N 1.46 -2.39 -0.14; N -2.95 0.19 -0.13; N 2.95 0.19 -0.13; N 0.00 0.07 -3.16; N 1.61 2.81 -0.03; N -1.61 2.81 -0.03"}, "the highest saddle for travel along [0 0 1], in r²SCAN": {"on a hop in which": "the guest moves 2.18 Å", "form": "The guest lies 1.7 Å from the nearest site, which is one of N.", "guest's nearest atoms' distances, Å": {"N": [2.08, 2.08, 2.08], "Ta": [2.34, 2.34, 2.34, 2.34, 2.34, 2.34]}, "guest's Bader charge, e": -0.57, "guest's Bader volume, Å³": 10.4, "quanta of the guest's vibrations across the path, meV": [63, 63], "relaxation volume, Å³": 19.2, "strain energy of the fixed cell, eV": 0.3, "atoms around the guest (x y z from it, Å)": "N 1.80 1.04 0.00; N 0.00 -2.08 0.00; N -1.80 1.04 0.00; Ta -1.58 -0.91 -1.47; Ta -1.58 -0.91 1.47; Ta 0.00 1.83 -1.47; Ta 0.00 1.83 1.47; Ta 1.58 -0.91 -1.47; Ta 1.58 -0.91 1.47; N 1.49 0.86 -2.88; N 1.49 0.86 2.88; N 0.00 -1.72 -2.88; N 0.00 -1.72 2.88; N -1.49 0.86 -2.88; N -1.49 0.86 2.88; N -2.98 -1.72 0.00; N 2.98 -1.72 0.00; N 0.00 3.44 0.00"}, "the highest saddle for travel in all three dimensions, in r²SCAN": {"on a hop in which": "the guest moves 1.87 Å and an atom of N moves 1.87 Å", "form": "The guest lies 1.19 Å from the nearest site, which is one of N. Site with no atom of its own within 0.7 Å: N (1.2 Å from the guest). An atom of N (2.0 Å from the guest) lies off the sites, or shares one.", "guest's nearest atoms' distances, Å": {"N": [2.01, 2.2, 2.36], "Ta": [2.13, 2.23, 2.31, 2.53]}, "guest's Bader charge, e": -0.47, "guest's Bader volume, Å³": 10.9, "quanta of the guest's vibrations across the path, meV": [51, 69], "relaxation volume, Å³": 21.4, "strain energy of the fixed cell, eV": 0.37, "atoms around the guest (x y z from it, Å)": "N 1.01 1.72 0.28; Ta 0.92 -1.18 -1.51; N -0.74 -2.05 0.27; Ta 0.86 -1.05 1.76; Ta -0.62 1.82 -1.29; N -2.20 0.85 0.21; Ta -0.65 1.77 1.69; Ta -2.12 -0.95 -1.27; Ta -2.11 -0.93 1.65; N 2.31 -1.79 0.18; N 0.85 0.81 -2.72; Ta 2.33 1.72 -1.26; N 0.85 0.82 3.09; Ta 2.35 1.71 1.67; N -0.65 -1.81 -2.76"}, "path": {"about": "These hops can be repeated without end, with any steps between forms that differ by under 0.35 Å, which are taken to have no barrier and aren't listed. Energies here are r²SCAN's with the quicker settings, which can be 0.1 eV or more off, over form A, which is the lowest. A form with no energy wasn't fully relaxed in DFT, and its shape may be a learned potential's. A is in none of these hops, so the barrier includes their forms' height over it, and reaching them from A may cost more.", "forms": {"A": {"energy, eV": 0.0, "form": "The guest is on a site of N, 0.23 Å from its centre. An atom of N (2.2 Å from the guest) lies off the sites, or shares one.", "guest's nearest atoms' distances, Å": {"Ta": [2.22, 2.35, 2.36, 2.36, 2.62, 2.62], "N": [2.24, 2.78, 2.8, 2.8]}}, "B": {"energy, eV": 0.28, "form": "The guest lies 1.73 Å from the nearest site, which is one of Ta.", "guest's nearest atoms' distances, Å": {"Ta": [2.13, 2.13, 2.13], "N": [2.24, 2.24, 2.24, 2.56, 2.56, 2.56]}}}, "hops": [{"from": "B", "to": "B", "in which": "the guest moves 2.18 Å", "top, eV": 2.69}]}, "notes_on_the_results": {"doubts": ["The fixed cell holds 0.38 eV of strain with the lowest interstitial, and in a larger one its energy would probably be lower by half of that or more.", "With the quicker settings r²SCAN also met a structure 1.99 eV under the lowest interstitial, in which the defect has come apart or disordered the host. It isn't counted.", "The fixed cell holds 0.30 eV of strain with the highest saddle, and in a larger one its energy would probably be lower by half of that or more.", "The fixed cell holds 0.37 eV of strain with the highest saddle of a further direction, and in a larger one its energy would probably be lower by half of that or more."]}, "run_times": ["a perfect crystal, relaxed in r²SCAN in VASP, 3 runs (1 to 2 atoms): 60 to 240 s each on 32 vCPUs (AMD EPYC, Intel Xeon).", "a perfect crystal, relaxed in PBEsol in VASP, 2 runs (1 to 2 atoms): 65 to 66 s each on 32 vCPUs (AMD EPYC, Intel Xeon).", "a perfect crystal, relaxed in RPBE in VASP, 2 runs (1 to 2 atoms): 53 to 106 s each on 32 vCPUs (AMD EPYC).", "a perfect crystal, relaxed in r²SCAN+rVV10 in VASP, 2 runs (1 to 2 atoms): 73 to 127 s each on 32 vCPUs (AMD EPYC).", "a reference gas, relaxed in r²SCAN in VASP, with its vibrations, 2 runs (1 to 2 atoms): 55 to 351 s each on 16 vCPUs (AMD EPYC).", "a reference gas, relaxed in PBEsol in VASP, with its vibrations, 2 runs (1 to 2 atoms): 25 to 131 s each on 16 vCPUs (AMD EPYC, Intel Xeon).", "a reference gas, relaxed in RPBE in VASP, with its vibrations, 2 runs (1 to 2 atoms): 31 to 185 s each on 16 vCPUs (AMD EPYC).", "a reference gas, relaxed in r²SCAN+rVV10 in VASP, with its vibrations, 2 runs (1 to 2 atoms): 80 to 1,448 s each on 16 vCPUs (AMD EPYC, Intel Xeon).", "single points in r²SCAN and r²SCAN+rVV10 in VASP, with Bader charges by critic2, and r²SCAN's levels on the fine mesh, 4 runs (128 to 129 atoms): 2,767 to 9,022 s each on 32 vCPUs (AMD EPYC).", "a PBEsol single point in VASP, on the coarse mesh, 4 runs (128 to 129 atoms): 709 to 946 s each on 16 vCPUs (AMD EPYC, Intel Xeon).", "a RPBE single point in VASP, on the coarse mesh, 4 runs (128 to 129 atoms): 796 to 1,078 s each on 16 vCPUs (AMD EPYC, Intel Xeon).", "a search for forms and paths with the learned potential PET-OMat-S 1.0, which only proposes structures (129 atoms): 2,990 s on 8 vCPUs (AMD EPYC).", "a search for forms and paths with the learned potential PET-MAD-S 1.6, which only proposes structures (129 atoms): 1,021 s on 8 vCPUs (Intel Xeon).", "the choice of the next runs, with any further paths from the learned potential PET-OMat-S 1.0, 19 runs: 2 to 529 s each on 4 vCPUs (AMD EPYC, Intel Xeon).", "a r²SCAN single point in VASP, to screen a proposed structure, 75 runs (129 atoms): 485 to 1,742 s each on 16 vCPUs (AMD EPYC, Intel Xeon).", "a r²SCAN relaxation in VASP, with the guest's force constants, 5 runs (129 atoms): 2,331 to 4,711 s each on 32 vCPUs (AMD EPYC, Intel Xeon).", "a r²SCAN search for a saddle in VASP, with the guest's force constants and a descent to its ends, 5 runs (129 atoms): 2,575 to 11,112 s each on 32 vCPUs (AMD EPYC, Intel Xeon).", "a r²SCAN search for a saddle in VASP, from an elastic band, with the guest's force constants and a descent to its ends (129 atoms): 6,409 s on 32 vCPUs (AMD EPYC).", "PBEsol single points in VASP, with and without spin, 2 runs (129 atoms): 1,569 to 1,658 s each on 16 vCPUs (AMD EPYC, Intel Xeon)."]}